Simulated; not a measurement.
{"material": "I4/mmm Ba₂SnO₄(001) on F-43m GaAs(100)", "family": "junctions of semiconductors and insulators", "design": {"substrate": "GaAs", "film": "Ba2SnO4", "fit": 1}, "method": "One abrupt interface between two stoichiometric slabs in vacuum, at 0 K, with the film strained to the substrate. Indices are on the axes of each space group's standard setting. Each crystal was relaxed beforehand in r²SCAN+rVV10 in VASP. The learned potential PET-MAD ranked its faces and endings, and with D3 chose the arrangement, and but for magnetic metals and some other magnets set the film's thinning and inner displacements and each slab's far face, which DFT holds as they are. r²SCAN+rVV10 in our DFT code (PAW, 480 eV, dipole correction) relaxed up to 6 Å on each side of the interface, and the same atoms of each slab alone, for up to three pairs of endings. The values are those of the pair with the highest work of separation less the cost of its two cuts, which is the potential's less what the bare slabs gain in DFT. Band edges are those of the unstrained bulk crystals in HSE06, plus any spin–orbit shift from r²SCAN in VASP, lined up by the atoms' potentials in each slab's middle, and followed to the interface along any field there.", "check_against_measurements": {"summary": "The valence offsets were compared with published measurements on 103 pairs, whatever face was measured, and the conduction offsets on 40, many of them derived from measured gaps. They were 0.91 and 0.93 eV off (root mean square). Half of the valence offsets were within 0.38 eV, but 19 missed by over 1 eV, and the worst by 3.9 eV. Sorted afterwards, those with a face that is said to be made neutral by a partly filled plane, or with a warning of a field, did no better than predicting no change, and those with a gap of over 6 eV were about 1.2 eV off. The work and the dipole are unchecked. About a fifth of the library was added after this comparison: most of its magnets, ordered alloys and semimetals, every crystal of over 24 atoms, and those with Pr, Nd or a noble gas.", "properties": {"valence offset": {"bar": "missed, with a mean error in a change of 0.92 eV, against a bar of 0.35 and 1.76 for predicting no change", "least_change_taken_as_resolved": "0.95 eV"}, "conduction offset": {"bar": "missed, with a mean error in a change of 0.70 eV, against a bar of 0.35 and 1.42 for predicting no change", "least_change_taken_as_resolved": "0.95 eV"}}}, "known_limit": "Our DFT code often warns that a k-mesh, which is shifted off Γ, lacks the crystal's symmetry. For 107 bulk crystals with that warning, the HSE06 gaps were within 0.1 eV of VASP's. Its effect on the slabs is untested.", "warnings": ["Nothing tests how far the two crystals would react in time, or whether this interface could be grown. Other faces, endings or oxygen contents can give very different values."], "caution": "Some of these results are doubtful; see the notes after them.", "substrate": {"formula": "GaAs", "space_group": "F-43m", "lattice_lengths_A": [5.65, 5.65, 5.65], "face": "(100)", "cells_in_the_ending": 2, "outer_planes_before_relaxing": "Ga, As₂ at 1.4 Å, Ga₂ at 2.8 Å", "on_the_relaxed_bare_face": "each element's outermost atom lies at a depth of 0.0 Å for Ga and 0.1 Å for As", "hse06_gap_eV": 1.31, "r2scan_rvv10_gap_without_spin_orbit_coupling_eV": 1.02, "spin_orbit_coupling_included": true, "bare_ionisation_energy_eV": 4.86, "bare_electron_affinity_eV": 3.55}, "film": {"formula": "Ba2SnO4", "space_group": "I4/mmm", "lattice_lengths_A": [4.144, 4.144, 13.277], "face": "(001)", "cells_in_the_ending": 1, "outer_planes_before_relaxing": "BaO, SnO₂ at 2.1 Å", "on_the_relaxed_bare_face": "each element's outermost atom lies at a depth of 0.0 Å for O, 0.0 Å for Ba and 2.1 Å for Sn", "note": "The lattice lengths are the unstrained crystal's, and the bare levels the strained film's.", "hse06_gap_eV": 4.42, "r2scan_rvv10_gap_without_spin_orbit_coupling_eV": 3.47, "spin_orbit_coupling_included": true, "bare_ionisation_energy_eV": 4.65, "bare_electron_affinity_eV": 0.22}, "fit": "2 cells of Ba₂SnO₄(001) on 2 of GaAs(100), with [110] along [001], in 31.9 Å² and 74 atoms; the film is strained by −3.6% and −3.6% in the plane and +3.0% along its normal", "values": {"valence_offset_eV": -3.04, "conduction_offset_eV": 0.08, "work_of_separation_J_per_m2": 1.01, "shortest_distance_across_A": 1.94, "interface_dipole_eV": -3.25, "alignment": "between types I and II, as the two conduction edges are nearly level"}, "standard_errors": {}, "definitions": {"valence_offset_eV": "The film's valence edge less the substrate's.", "conduction_offset_eV": "The film's conduction edge less the substrate's.", "work_of_separation_J_per_m2": "The energy to part the interface into two relaxed slabs, with the film still strained.", "shortest_distance_across_A": "The shortest distance between an atom of the substrate and one of the film.", "interface_dipole_eV": "How far joining raises the film's levels against the substrate's, from where a common vacuum level puts them."}, "search": ["the learned potential PET-MAD, with D3's dispersion, relaxed 32 placings of 2 pairs of endings, and has a work of separation of 1.09 J/m² for this one", "GaAs(100) is made neutral by a partly filled outer plane, and ends, before relaxing and in 2 cells of its face, in Ga, As₂ at 1.4 Å, Ga₂ at 2.8 Å", "Ba₂SnO₄ ends, before relaxing and in one cell of its face, in BaO, SnO₂ at 2.1 Å"], "other_endings": ["in the same DFT with GaAs ending in As, Ga₂ at 1.4 Å, As₂ at 2.8 Å, which ranks 0.78 J/m² behind: valence offset −2.88 eV, conduction offset +0.24 eV, dipole −4.21 eV and work of separation 0.60 J/m², with a bare ionisation energy of 5.98 eV for GaAs and O–As nearest across (its joined cell's furthest atom, of Ga, moved 0.51 Å; less sure, for a field in a slab and states deep in a bare slab's gap)"], "bonding": "shortest distance across 1.94 Å (O–Ga, the film's atom first); contacts within 1.17 times their covalent radii and 0.7 Å of both atoms' shortest: O–Ga 3.1 per nm² at 1.94 Å, Ba–As 12.5 per nm² at 3.51–3.52 Å", "structure": {"cell_A": [[3.995, 3.995, 0.0], [-3.995, 3.995, 0.0], [0.0, 0.0, 56.0]], "symbols": "Ga As As Ga Ga As As Ga Ga As As Ga Ga As As Ga Ga As As Ga Ga As As Ga Ga As As Ga Ga As As Ga O Ba Sn O O Ba O O Ba Sn O O Ba O O Ba Sn O O Ba O O Ba Sn O O Ba O O Ba Sn O O Ba O O Ba Sn O O Ba O", "substrate_atoms": 32, "positions_from_the_learned_potential_A": [[-3.99, 3.99, 7.54], [-0.0, 5.7, 7.63], [-0.01, 2.29, 7.63], [1.99, 2.0, 9.14], [1.99, 5.99, 9.14], [-2.0, 3.99, 10.59], [2.0, 3.99, 10.58], [0.0, 0.0, 11.99], [-0.0, 3.99, 11.99], [-0.0, 5.99, 13.41], [-0.0, 2.0, 13.41], [2.0, 2.0, 14.82], [-2.0, 2.0, 14.82], [-2.0, 3.99, 16.23], [2.0, 3.99, 16.23], [0.0, 0.0, 17.64], [-0.0, 3.99, 17.64], [-0.0, 5.99, 19.06], [-0.0, 2.0, 19.06], [2.0, 2.0, 20.47], [-2.0, 2.0, 20.47], [-2.0, 3.99, 21.88], [2.0, 3.99, 21.88], [-0.0, 0.0, 23.31], [-0.0, 4.0, 23.3], [-0.0, 5.99, 24.7], [-0.0, 2.01, 24.7], [1.99, 2.0, 26.13], [-2.0, 2.0, 26.13], [-2.25, 4.0, 27.58], [2.24, 4.0, 27.58], [-0.0, 4.0, 28.37], [0.0, 4.01, 48.46], [2.0, 2.01, 48.41], [0.0, 4.01, 46.38], [0.0, 2.01, 46.38], [2.0, 4.01, 46.38], [2.0, 2.01, 44.36], [0.0, 4.01, 44.27], [2.0, 2.01, 41.68], [0.0, 4.01, 41.59], [2.0, 2.01, 39.56], [2.0, 4.01, 39.56], [0.0, 2.01, 39.56], [0.0, 4.01, 37.54], [2.0, 2.01, 37.44], [0.0, 4.01, 34.87], [2.0, 2.01, 34.76], [0.0, 4.01, 32.81], [0.3, 2.04, 32.65], [1.97, 4.3, 32.66], [2.0, 2.0, 30.52], [-0.0, 4.01, 30.24], [0.0, 0.01, 48.46], [-1.99, 2.01, 48.41], [0.0, 0.01, 46.38], [0.0, 6.0, 46.38], [-2.0, 4.01, 46.38], [-2.0, 2.01, 44.36], [0.0, 0.01, 44.27], [-1.99, 2.01, 41.68], [0.0, 0.01, 41.59], [-2.0, 2.01, 39.56], [-1.99, 4.01, 39.56], [0.0, 6.0, 39.56], [0.0, 0.01, 37.54], [-1.99, 2.01, 37.44], [-0.0, 0.01, 34.76], [-2.0, 2.01, 34.77], [0.0, 0.01, 32.66], [-0.3, 5.97, 32.64], [-1.96, 3.71, 32.67], [-2.0, 2.01, 30.53], [0.0, 0.02, 30.67]], "relaxed_positions_A": [[-3.99, 3.99, 7.54], [-0.0, 5.7, 7.63], [-0.01, 2.29, 7.63], [1.99, 2.0, 9.14], [1.99, 5.99, 9.14], [-2.0, 3.99, 10.59], [2.0, 3.99, 10.58], [0.0, 0.0, 11.99], [0.0, 3.99, 11.99], [0.0, 5.99, 13.41], [0.0, 2.0, 13.41], [2.0, 2.0, 14.82], [-2.0, 2.0, 14.82], [-2.0, 3.99, 16.23], [2.0, 3.99, 16.23], [0.0, 0.0, 17.64], [0.0, 3.99, 17.64], [0.0, 5.99, 19.06], [0.0, 2.0, 19.06], [2.0, 2.0, 20.47], [-2.0, 2.0, 20.47], [-2.0, 3.99, 21.88], [2.0, 3.99, 21.88], [-0.0, 0.0, 23.3], [0.0, 4.0, 23.29], [-0.0, 5.99, 24.7], [-0.0, 2.0, 24.7], [2.0, 2.0, 26.12], [-2.0, 2.0, 26.12], [-2.24, 4.0, 27.6], [2.24, 4.0, 27.6], [0.0, 4.0, 28.38], [-0.0, 4.01, 48.37], [2.0, 2.01, 48.32], [-0.0, 4.01, 46.29], [-0.0, 2.01, 46.29], [2.0, 4.0, 46.29], [1.99, 2.01, 44.26], [-0.0, 4.01, 44.17], [2.0, 2.01, 41.59], [-0.0, 4.0, 41.49], [2.0, 2.01, 39.47], [2.0, 4.0, 39.47], [-0.0, 2.01, 39.47], [0.0, 4.0, 37.44], [2.0, 2.01, 37.35], [-0.0, 4.0, 34.78], [2.0, 2.01, 34.65], [-0.0, 4.0, 32.68], [0.23, 2.03, 32.59], [1.97, 4.23, 32.62], [2.0, 2.0, 30.47], [0.0, 4.0, 30.32], [-0.0, 0.01, 48.37], [-2.0, 2.01, 48.32], [-0.0, 0.01, 46.29], [-0.0, 6.0, 46.29], [-2.0, 4.0, 46.29], [-2.0, 2.01, 44.26], [-0.0, 0.01, 44.17], [-2.0, 2.01, 41.59], [-0.0, 0.01, 41.49], [-2.0, 2.01, 39.47], [-2.0, 4.0, 39.47], [-0.0, 6.0, 39.47], [0.0, 0.01, 37.44], [-2.0, 2.01, 37.35], [0.0, 0.01, 34.71], [-2.0, 2.01, 34.66], [-0.0, 0.01, 32.6], [-0.23, 5.97, 32.59], [-1.97, 3.77, 32.62], [-2.0, 2.0, 30.48], [-0.0, 0.01, 30.62]], "largest_force_eV_per_A": 0.057}, "notes_on_the_results": {"warnings": ["GaAs's bare levels, and so the dipole, are those of its partly filled plane, and may be far from a real surface's. So may the line-up, where the crystals hardly bond."]}, "run_times": ["structure search with the learned potential PET-MAD and D3 (74 atoms): 141 s on 16 vCPUs (AMD EPYC).", "r²SCAN+rVV10 potentials and edges of a bulk crystal in our DFT code, 2 runs (2 to 7 atoms): 5 to 9 s each on 16 vCPUs (AMD EPYC, Intel Xeon).", "HSE06 band edges of a bulk crystal in our DFT code, 2 runs (2 to 7 atoms): 8 to 11 s each on 16 vCPUs (Intel Xeon).", "r²SCAN+rVV10 relaxation of a slab in our DFT code, 2 runs (74 atoms): 643 to 955 s each on 16 vCPUs (AMD EPYC).", "r²SCAN+rVV10 single point of a slab in our DFT code, 5 runs (32 to 74 atoms): 17 to 119 s each on 16 vCPUs (AMD EPYC, Intel Xeon).", "r²SCAN+rVV10 relaxation of a slab in our DFT code, 3 runs (32 to 42 atoms): 37 to 65 s each on 16 vCPUs (AMD EPYC, Intel Xeon)."]}